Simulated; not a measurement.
{"material": "P6₃/m LaBr₃(10-10) on I4/mmm BaO₂(001)", "family": "junctions of semiconductors and insulators", "design": {"substrate": "BaO2", "film": "LaBr3", "fit": 1}, "method": "One abrupt interface between two stoichiometric slabs in vacuum, at 0 K, with the film strained to the substrate. Indices are on the axes of each space group's standard setting. Each crystal was relaxed beforehand in r²SCAN+rVV10 in VASP. The learned potential PET-MAD ranked its faces and endings, and with D3 chose the arrangement, and but for magnetic metals and some other magnets set the film's thinning and inner displacements and each slab's far face, which DFT holds as they are. r²SCAN+rVV10 in our DFT code (PAW, 480 eV, dipole correction) relaxed up to 6 Å on each side of the interface, and the same atoms of each slab alone, for up to three pairs of endings. The values are those of the pair with the highest work of separation less the cost of its two cuts, which is the potential's less what the bare slabs gain in DFT. Band edges are those of the unstrained bulk crystals in HSE06, plus any spin–orbit shift from r²SCAN in VASP, lined up by the atoms' potentials in each slab's middle, and followed to the interface along any field there.", "check_against_measurements": {"summary": "The valence offsets were compared with published measurements on 103 pairs, whatever face was measured, and the conduction offsets on 40, many of them derived from measured gaps. They were 0.91 and 0.93 eV off (root mean square). Half of the valence offsets were within 0.38 eV, but 19 missed by over 1 eV, and the worst by 3.9 eV. Sorted afterwards, those with a face that is said to be made neutral by a partly filled plane, or with a warning of a field, did no better than predicting no change, and those with a gap of over 6 eV were about 1.2 eV off. The work and the dipole are unchecked. About a fifth of the library was added after this comparison: most of its magnets, ordered alloys and semimetals, every crystal of over 24 atoms, and those with Pr, Nd or a noble gas.", "properties": {"valence offset": {"bar": "missed, with a mean error in a change of 0.92 eV, against a bar of 0.35 and 1.76 for predicting no change", "least_change_taken_as_resolved": "0.95 eV"}, "conduction offset": {"bar": "missed, with a mean error in a change of 0.70 eV, against a bar of 0.35 and 1.42 for predicting no change", "least_change_taken_as_resolved": "0.95 eV"}}}, "known_limit": "Our DFT code often warns that a k-mesh, which is shifted off Γ, lacks the crystal's symmetry. For 107 bulk crystals with that warning, the HSE06 gaps were within 0.1 eV of VASP's. Its effect on the slabs is untested.", "warnings": ["Nothing tests how far the two crystals would react in time, or whether this interface could be grown. Other faces, endings or oxygen contents can give very different values."], "substrate": {"formula": "BaO2", "space_group": "I4/mmm", "lattice_lengths_A": [3.79, 3.79, 6.813], "face": "(001)", "cells_in_the_ending": 1, "outer_planes_before_relaxing": "O, Ba at 0.7 Å, O at 1.5 Å", "on_the_relaxed_bare_face": "each element's outermost atom lies at a depth of 0.0 Å for O and 0.8 Å for Ba", "hse06_gap_eV": 3.86, "r2scan_rvv10_gap_without_spin_orbit_coupling_eV": 2.68, "spin_orbit_coupling_included": true, "bare_ionisation_energy_eV": 5.54, "bare_electron_affinity_eV": 1.68}, "film": {"formula": "LaBr3", "space_group": "P6_3/m", "lattice_lengths_A": [7.973, 7.973, 4.515], "face": "(10-10)", "cells_in_the_ending": 1, "outer_planes_before_relaxing": "Br, LaBr at 1.6 Å, Br at 2.1 Å", "on_the_relaxed_bare_face": "each element's outermost atom lies at a depth of 0.0 Å for Br and 1.7 Å for La", "note": "The lattice lengths are the unstrained crystal's, and the bare levels the strained film's.", "hse06_gap_eV": 4.4, "r2scan_rvv10_gap_without_spin_orbit_coupling_eV": 3.61, "spin_orbit_coupling_included": true, "bare_ionisation_energy_eV": 7.64, "bare_electron_affinity_eV": 3.24}, "fit": "4 cells of LaBr₃(10-10) on 10 of BaO₂(001), with [1-210] along [100], in 143.7 Å² and 276 atoms; the film is strained by +4.9% and −4.9% in the plane and −0.5% along its normal", "values": {"valence_offset_eV": -1.76, "conduction_offset_eV": -1.21, "work_of_separation_J_per_m2": 0.22, "shortest_distance_across_A": 3.12, "interface_dipole_eV": 0.34, "alignment": "staggered (type II), with the lower conduction edge in LaBr₃ and the higher valence edge in BaO₂"}, "standard_errors": {}, "definitions": {"valence_offset_eV": "The film's valence edge less the substrate's.", "conduction_offset_eV": "The film's conduction edge less the substrate's.", "work_of_separation_J_per_m2": "The energy to part the interface into two relaxed slabs, with the film still strained.", "shortest_distance_across_A": "The shortest distance between an atom of the substrate and one of the film.", "interface_dipole_eV": "How far joining raises the film's levels against the substrate's, from where a common vacuum level puts them."}, "search": ["the learned potential PET-MAD, with D3's dispersion, relaxed 32 placings, and has a work of separation of 0.31 J/m² for this one", "BaO₂ ends, before relaxing and in one cell of its face, in O, Ba at 0.7 Å, O at 1.5 Å", "LaBr₃ ends, before relaxing and in one cell of its face, in Br, LaBr at 1.6 Å, Br at 2.1 Å"], "other_endings": [], "bonding": "shortest distance across 3.12 Å (Br–O, the film's atom first); contacts within 1.17 times their covalent radii and 0.7 Å of both atoms' shortest: Br–Ba 2.8 per nm² at 3.30–3.67 Å", "structure": {"cell_A": [[7.581, 0.0, 0.0], [0.0, 18.952, 0.0], [0.0, 0.0, 53.76]], "symbols": "O Ba O O Ba O O Ba O O Ba O O Ba O O Ba O O Ba O O Ba O O Ba O O Ba O O Ba O O Ba O O Ba O O Ba O O Ba O O Ba O O Ba O O Ba O O Ba O O Ba O O Ba O O Ba O O Ba O O Ba O O Ba O O Ba O O Ba O O Ba O O Ba O O Ba O O Ba O O Ba O O Ba O O Ba O O Ba O O Ba O O Ba O O Ba O O Ba O O Ba O O Ba O O Ba O O Ba O O Ba O O Ba O O Ba O O Ba O O Ba O O Ba O O Ba O O Ba O O Ba O O Ba O O Ba O O Ba O O Ba O O Ba O O Ba O O Ba O O Ba O Br Br La Br Br La Br Br Br Br La Br Br La Br Br Br Br La Br Br La Br Br Br Br La Br Br La Br Br Br Br La Br Br La Br Br Br Br La Br Br La Br Br Br Br La Br Br La Br Br Br Br La Br Br La Br Br Br Br La Br Br La Br Br Br Br La Br Br La Br Br Br Br La Br Br La Br Br Br Br La Br Br La Br Br", "substrate_atoms": 180, "positions_from_the_learned_potential_A": [[3.79, 3.78, 6.75], [1.89, 1.88, 7.51], [7.57, 18.94, 8.25], [1.89, 1.9, 10.15], [7.58, 18.95, 10.89], [1.9, 1.9, 11.63], [3.79, 3.79, 13.54], [1.9, 1.9, 14.29], [0.0, 0.0, 15.03], [1.9, 1.9, 16.95], [0.0, 0.0, 17.7], [1.9, 1.9, 18.44], [3.79, 3.79, 20.36], [1.89, 1.89, 21.13], [7.58, 0.0, 21.84], [1.88, 1.89, 23.73], [0.01, 18.93, 24.54], [1.9, 1.87, 25.22], [3.79, 7.57, 6.75], [1.89, 5.67, 7.51], [7.57, 3.78, 8.25], [1.89, 5.69, 10.15], [7.58, 3.78, 10.89], [1.9, 5.69, 11.63], [3.79, 7.58, 13.54], [1.9, 5.69, 14.29], [0.0, 3.79, 15.03], [1.9, 5.69, 16.95], [0.0, 3.79, 17.7], [1.9, 5.69, 18.44], [3.79, 7.58, 20.36], [1.89, 5.68, 21.13], [7.58, 3.79, 21.84], [1.88, 5.7, 23.74], [0.02, 3.78, 24.59], [1.9, 5.7, 25.23], [3.79, 11.36, 6.75], [1.89, 9.46, 7.51], [7.57, 7.57, 8.25], [1.89, 9.48, 10.15], [7.58, 7.57, 10.89], [1.9, 9.48, 11.63], [3.79, 11.37, 13.54], [1.9, 9.48, 14.29], [0.0, 7.58, 15.03], [1.9, 9.48, 16.95], [0.0, 7.58, 17.7], [1.9, 9.48, 18.44], [3.79, 11.37, 20.36], [1.89, 9.47, 21.12], [7.58, 7.58, 21.84], [1.88, 9.5, 23.71], [0.01, 7.6, 24.56], [1.89, 9.52, 25.2], [3.79, 15.15, 6.75], [1.89, 13.25, 7.51], [7.57, 11.36, 8.25], [1.89, 13.27, 10.15], [7.58, 11.36, 10.89], [1.9, 13.27, 11.63], [3.79, 15.16, 13.54], [1.9, 13.27, 14.29], [0.0, 11.37, 15.03], [1.9, 13.27, 16.95], [0.0, 11.37, 17.7], [1.9, 13.27, 18.44], [3.79, 15.16, 20.36], [1.9, 13.26, 21.11], [7.58, 11.37, 21.83], [1.88, 13.28, 23.67], [0.0, 11.39, 24.48], [1.87, 13.28, 25.16], [3.79, 18.94, 6.75], [1.89, 17.04, 7.51], [7.57, 15.15, 8.25], [1.89, 17.06, 10.15], [7.58, 15.16, 10.89], [1.9, 17.06, 11.63], [3.79, 18.95, 13.54], [1.9, 17.06, 14.29], [0.0, 15.16, 15.03], [1.9, 17.06, 16.95], [0.0, 15.16, 17.7], [1.9, 17.06, 18.44], [3.79, 18.95, 20.36], [1.9, 17.05, 21.11], [0.0, 15.16, 21.83], [1.89, 17.05, 23.69], [0.0, 15.15, 24.46], [1.88, 17.02, 25.18], [7.58, 3.78, 6.75], [5.68, 1.88, 7.51], [3.78, 18.94, 8.25], [5.68, 1.9, 10.15], [3.79, 18.95, 10.89], [5.69, 1.9, 11.63], [7.58, 3.79, 13.54], [5.69, 1.9, 14.29], [3.79, 0.0, 15.03], [5.69, 1.9, 16.95], [3.79, 0.0, 17.7], [5.69, 1.9, 18.44], [7.58, 3.79, 20.36], [5.69, 1.89, 21.13], [3.79, 0.01, 21.84], [5.71, 1.87, 23.78], [3.79, 18.93, 24.52], [5.71, 1.88, 25.27], [7.58, 7.57, 6.75], [5.68, 5.67, 7.51], [3.78, 3.78, 8.25], [5.68, 5.69, 10.15], [3.79, 3.78, 10.89], [5.69, 5.69, 11.63], [7.58, 7.58, 13.54], [5.69, 5.69, 14.29], [3.79, 3.79, 15.03], [5.69, 5.69, 16.95], [3.79, 3.79, 17.7], [5.69, 5.69, 18.44], [7.58, 7.58, 20.36], [5.69, 5.68, 21.13], [3.8, 3.79, 21.84], [5.71, 5.71, 23.79], [3.79, 3.78, 24.5], [5.71, 5.7, 25.28], [7.58, 11.36, 6.75], [5.68, 9.46, 7.51], [3.78, 7.57, 8.25], [5.68, 9.48, 10.15], [3.79, 7.57, 10.89], [5.69, 9.48, 11.63], [7.58, 11.37, 13.54], [5.69, 9.48, 14.29], [3.79, 7.58, 15.03], [5.69, 9.48, 16.95], [3.79, 7.58, 17.7], [5.69, 9.48, 18.44], [7.58, 11.37, 20.36], [5.69, 9.47, 21.12], [3.8, 7.58, 21.84], [5.7, 9.52, 23.74], [3.79, 7.6, 24.51], [5.7, 9.51, 25.23], [7.58, 15.15, 6.75], [5.68, 13.25, 7.51], [3.78, 11.36, 8.25], [5.68, 13.27, 10.15], [3.79, 11.36, 10.89], [5.69, 13.27, 11.63], [7.58, 15.16, 13.54], [5.69, 13.27, 14.29], [3.79, 11.37, 15.03], [5.69, 13.27, 16.95], [3.79, 11.37, 17.7], [5.69, 13.27, 18.44], [7.58, 15.16, 20.36], [5.68, 13.26, 21.11], [3.79, 11.37, 21.84], [5.7, 13.28, 23.68], [3.78, 11.39, 24.52], [5.71, 13.28, 25.17], [7.58, 18.94, 6.75], [5.68, 17.04, 7.51], [3.78, 15.15, 8.25], [5.68, 17.06, 10.15], [3.79, 15.16, 10.89], [5.69, 17.06, 11.63], [7.58, 18.95, 13.54], [5.69, 17.06, 14.29], [3.79, 15.16, 15.03], [5.69, 17.06, 16.95], [3.79, 15.16, 17.7], [5.69, 17.06, 18.44], [7.58, 18.95, 20.36], [5.69, 17.05, 21.12], [3.79, 15.17, 21.83], [5.7, 17.04, 23.72], [3.78, 15.15, 24.5], [5.71, 17.03, 25.2], [2.02, 1.24, 47.01], [6.55, 1.24, 45.52], [1.08, 3.61, 45.26], [4.04, 3.6, 44.89], [1.83, 1.23, 43.33], [4.84, 1.23, 42.96], [6.87, 3.6, 42.76], [3.61, 3.6, 41.3], [6.07, 1.25, 40.14], [2.8, 1.24, 38.67], [4.83, 3.61, 38.46], [0.25, 3.61, 38.06], [5.63, 1.24, 36.52], [1.05, 1.24, 36.11], [3.08, 3.61, 35.91], [7.4, 3.6, 34.43], [2.28, 1.25, 33.27], [6.6, 1.24, 31.82], [1.05, 3.62, 31.66], [4.08, 3.61, 31.3], [1.84, 1.25, 29.74], [4.81, 1.25, 29.41], [6.89, 3.61, 28.98], [3.69, 3.62, 27.75], [2.02, 5.98, 47.01], [6.55, 5.97, 45.52], [1.08, 8.35, 45.26], [4.04, 8.34, 44.89], [1.83, 5.97, 43.33], [4.84, 5.97, 42.96], [6.87, 8.34, 42.76], [3.61, 8.34, 41.3], [6.07, 5.99, 40.14], [2.8, 5.97, 38.67], [4.83, 8.35, 38.46], [0.25, 8.35, 38.06], [5.63, 5.98, 36.52], [1.05, 5.98, 36.11], [3.08, 8.35, 35.91], [7.4, 8.34, 34.43], [2.28, 5.99, 33.27], [6.6, 5.98, 31.82], [1.05, 8.35, 31.66], [4.08, 8.35, 31.29], [1.84, 5.97, 29.74], [4.8, 5.98, 29.4], [6.9, 8.34, 28.98], [3.71, 8.3, 27.73], [2.02, 10.71, 47.01], [6.55, 10.71, 45.52], [1.08, 13.08, 45.26], [4.04, 13.08, 44.89], [1.83, 10.71, 43.33], [4.84, 10.71, 42.96], [6.87, 13.08, 42.76], [3.61, 13.08, 41.3], [6.07, 10.72, 40.14], [2.8, 10.71, 38.67], [4.83, 13.08, 38.46], [0.25, 13.09, 38.06], [5.63, 10.71, 36.52], [1.05, 10.71, 36.11], [3.08, 13.09, 35.91], [7.4, 13.08, 34.43], [2.28, 10.72, 33.27], [6.61, 10.72, 31.81], [1.06, 13.09, 31.65], [4.09, 13.09, 31.28], [1.86, 10.71, 29.72], [4.82, 10.71, 29.4], [6.92, 13.09, 28.99], [3.76, 13.04, 27.7], [2.02, 15.45, 47.01], [6.55, 15.45, 45.52], [1.08, 17.82, 45.26], [4.04, 17.82, 44.89], [1.83, 15.45, 43.33], [4.84, 15.45, 42.96], [6.87, 17.82, 42.76], [3.61, 17.81, 41.3], [6.07, 15.46, 40.14], [2.8, 15.45, 38.67], [4.83, 17.82, 38.46], [0.25, 17.82, 38.06], [5.63, 15.45, 36.52], [1.05, 15.45, 36.11], [3.08, 17.83, 35.91], [7.4, 17.81, 34.43], [2.28, 15.46, 33.27], [6.62, 15.45, 31.81], [1.06, 17.83, 31.66], [4.08, 17.82, 31.29], [1.87, 15.46, 29.71], [4.83, 15.46, 29.4], [6.91, 17.83, 29.0], [3.73, 17.88, 27.72]], "relaxed_positions_A": [[3.79, 3.78, 6.75], [1.89, 1.88, 7.51], [7.57, 18.94, 8.25], [1.89, 1.9, 10.15], [7.58, 18.95, 10.89], [1.9, 1.9, 11.63], [3.79, 3.79, 13.54], [1.9, 1.9, 14.29], [0.0, 0.0, 15.03], [1.9, 1.9, 16.95], [0.0, 0.0, 17.7], [1.9, 1.9, 18.44], [3.79, 3.79, 20.36], [1.89, 1.89, 21.1], [7.58, 0.0, 21.84], [1.88, 1.88, 23.77], [0.02, 18.94, 24.5], [1.91, 1.88, 25.26], [3.79, 7.57, 6.75], [1.89, 5.67, 7.51], [7.57, 3.78, 8.25], [1.89, 5.69, 10.15], [7.58, 3.78, 10.89], [1.9, 5.69, 11.63], [3.79, 7.58, 13.54], [1.9, 5.69, 14.29], [0.0, 3.79, 15.03], [1.9, 5.69, 16.95], [0.0, 3.79, 17.7], [1.9, 5.69, 18.44], [3.79, 7.58, 20.36], [1.89, 5.69, 21.1], [7.57, 3.79, 21.84], [1.88, 5.69, 23.77], [0.02, 3.79, 24.54], [1.91, 5.69, 25.26], [3.79, 11.36, 6.75], [1.89, 9.46, 7.51], [7.57, 7.57, 8.25], [1.89, 9.48, 10.15], [7.58, 7.57, 10.89], [1.9, 9.48, 11.63], [3.79, 11.37, 13.54], [1.9, 9.48, 14.29], [0.0, 7.58, 15.03], [1.9, 9.48, 16.95], [0.0, 7.58, 17.7], [1.9, 9.48, 18.44], [3.79, 11.37, 20.36], [1.89, 9.48, 21.1], [7.57, 7.58, 21.84], [1.88, 9.49, 23.75], [0.02, 7.6, 24.52], [1.91, 9.49, 25.23], [3.79, 15.15, 6.75], [1.89, 13.25, 7.51], [7.57, 11.36, 8.25], [1.89, 13.27, 10.15], [7.58, 11.36, 10.89], [1.9, 13.27, 11.63], [3.79, 15.16, 13.54], [1.9, 13.27, 14.29], [0.0, 11.37, 15.03], [1.9, 13.27, 16.95], [0.0, 11.37, 17.7], [1.9, 13.27, 18.44], [3.79, 15.16, 20.36], [1.89, 13.27, 21.09], [7.58, 11.37, 21.84], [1.88, 13.27, 23.72], [0.01, 11.38, 24.47], [1.9, 13.27, 25.2], [3.79, 18.94, 6.75], [1.89, 17.04, 7.51], [7.57, 15.15, 8.25], [1.89, 17.06, 10.15], [7.58, 15.16, 10.89], [1.9, 17.06, 11.63], [3.79, 18.95, 13.54], [1.9, 17.06, 14.29], [0.0, 15.16, 15.03], [1.9, 17.06, 16.95], [0.0, 15.16, 17.7], [1.9, 17.06, 18.44], [3.79, 18.95, 20.36], [1.89, 17.06, 21.09], [0.0, 15.16, 21.83], [1.88, 17.04, 23.73], [0.01, 15.16, 24.46], [1.91, 17.04, 25.22], [7.58, 3.78, 6.75], [5.68, 1.88, 7.51], [3.78, 18.94, 8.25], [5.68, 1.9, 10.15], [3.79, 18.95, 10.89], [5.69, 1.9, 11.63], [7.58, 3.79, 13.54], [5.69, 1.9, 14.29], [3.79, 0.0, 15.03], [5.69, 1.9, 16.95], [3.79, 0.0, 17.7], [5.69, 1.9, 18.44], [7.58, 3.79, 20.36], [5.69, 1.89, 21.1], [3.8, 0.0, 21.84], [5.71, 1.86, 23.82], [3.79, 18.93, 24.47], [5.69, 1.89, 25.32], [7.58, 7.57, 6.75], [5.68, 5.67, 7.51], [3.78, 3.78, 8.25], [5.68, 5.69, 10.15], [3.79, 3.78, 10.89], [5.69, 5.69, 11.63], [7.58, 7.58, 13.54], [5.69, 5.69, 14.29], [3.79, 3.79, 15.03], [5.69, 5.69, 16.95], [3.79, 3.79, 17.7], [5.69, 5.69, 18.44], [7.58, 7.58, 20.36], [5.69, 5.69, 21.1], [3.8, 3.79, 21.84], [5.71, 5.7, 23.84], [3.8, 3.79, 24.46], [5.7, 5.69, 25.33], [7.58, 11.36, 6.75], [5.68, 9.46, 7.51], [3.78, 7.57, 8.25], [5.68, 9.48, 10.15], [3.79, 7.57, 10.89], [5.69, 9.48, 11.63], [7.58, 11.37, 13.54], [5.69, 9.48, 14.29], [3.79, 7.58, 15.03], [5.69, 9.48, 16.95], [3.79, 7.58, 17.7], [5.69, 9.48, 18.44], [7.58, 11.37, 20.36], [5.69, 9.48, 21.1], [3.8, 7.58, 21.84], [5.71, 9.51, 23.79], [3.79, 7.6, 24.46], [5.68, 9.49, 25.28], [7.58, 15.15, 6.75], [5.68, 13.25, 7.51], [3.78, 11.36, 8.25], [5.68, 13.27, 10.15], [3.79, 11.36, 10.89], [5.69, 13.27, 11.63], [7.58, 15.16, 13.54], [5.69, 13.27, 14.29], [3.79, 11.37, 15.03], [5.69, 13.27, 16.95], [3.79, 11.37, 17.7], [5.69, 13.27, 18.44], [7.58, 15.16, 20.36], [5.69, 13.27, 21.09], [3.79, 11.37, 21.84], [5.72, 13.27, 23.74], [3.79, 11.39, 24.46], [5.68, 13.27, 25.23], [7.58, 18.94, 6.75], [5.68, 17.04, 7.51], [3.78, 15.15, 8.25], [5.68, 17.06, 10.15], [3.79, 15.16, 10.89], [5.69, 17.06, 11.63], [7.58, 18.95, 13.54], [5.69, 17.06, 14.29], [3.79, 15.16, 15.03], [5.69, 17.06, 16.95], [3.79, 15.16, 17.7], [5.69, 17.06, 18.44], [7.58, 18.95, 20.36], [5.69, 17.05, 21.1], [3.79, 15.16, 21.83], [5.71, 17.03, 23.77], [3.79, 15.15, 24.45], [5.68, 17.04, 25.25], [2.0, 1.24, 46.99], [6.53, 1.23, 45.5], [1.06, 3.61, 45.25], [4.02, 3.6, 44.88], [1.81, 1.23, 43.31], [4.82, 1.23, 42.95], [6.85, 3.6, 42.75], [3.59, 3.6, 41.29], [6.05, 1.25, 40.13], [2.79, 1.23, 38.65], [4.81, 3.61, 38.45], [0.23, 3.61, 38.04], [5.62, 1.24, 36.51], [1.04, 1.24, 36.1], [3.06, 3.61, 35.89], [7.38, 3.6, 34.42], [2.26, 1.25, 33.26], [6.57, 1.24, 31.79], [1.04, 3.61, 31.57], [4.06, 3.61, 31.29], [1.82, 1.24, 29.68], [4.79, 1.24, 29.3], [6.9, 3.61, 28.94], [3.66, 3.61, 27.75], [2.0, 5.97, 46.99], [6.53, 5.97, 45.5], [1.06, 8.34, 45.25], [4.02, 8.34, 44.88], [1.81, 5.97, 43.31], [4.82, 5.97, 42.95], [6.85, 8.34, 42.75], [3.59, 8.34, 41.29], [6.05, 5.99, 40.13], [2.79, 5.97, 38.65], [4.81, 8.35, 38.45], [0.23, 8.35, 38.04], [5.62, 5.97, 36.51], [1.04, 5.97, 36.1], [3.06, 8.35, 35.89], [7.38, 8.34, 34.42], [2.26, 5.99, 33.26], [6.57, 5.98, 31.79], [1.04, 8.34, 31.57], [4.06, 8.35, 31.3], [1.82, 5.98, 29.68], [4.79, 5.98, 29.29], [6.9, 8.36, 28.95], [3.69, 8.34, 27.74], [2.0, 10.71, 46.99], [6.53, 10.71, 45.5], [1.06, 13.08, 45.25], [4.02, 13.08, 44.88], [1.81, 10.71, 43.31], [4.82, 10.71, 42.95], [6.85, 13.08, 42.75], [3.59, 13.07, 41.29], [6.05, 10.72, 40.13], [2.79, 10.71, 38.65], [4.81, 13.08, 38.45], [0.23, 13.08, 38.04], [5.62, 10.71, 36.51], [1.04, 10.71, 36.1], [3.06, 13.09, 35.89], [7.38, 13.07, 34.42], [2.26, 10.72, 33.26], [6.58, 10.71, 31.81], [1.04, 13.09, 31.58], [4.06, 13.09, 31.31], [1.83, 10.72, 29.68], [4.79, 10.72, 29.34], [6.91, 13.09, 28.98], [3.74, 13.08, 27.72], [2.0, 15.45, 46.99], [6.53, 15.45, 45.5], [1.06, 17.82, 45.25], [4.02, 17.82, 44.88], [1.81, 15.45, 43.31], [4.82, 15.45, 42.95], [6.85, 17.82, 42.75], [3.59, 17.81, 41.29], [6.05, 15.46, 40.13], [2.79, 15.45, 38.65], [4.81, 17.82, 38.45], [0.23, 17.82, 38.04], [5.62, 15.45, 36.51], [1.04, 15.45, 36.1], [3.06, 17.83, 35.89], [7.38, 17.81, 34.42], [2.26, 15.46, 33.26], [6.58, 15.46, 31.82], [1.04, 17.83, 31.58], [4.06, 17.83, 31.3], [1.83, 15.45, 29.68], [4.8, 15.45, 29.35], [6.9, 17.81, 28.97], [3.71, 17.84, 27.73]], "largest_force_eV_per_A": 0.066}, "run_times": ["structure search with the learned potential PET-MAD and D3 (276 atoms): 558 s on 16 vCPUs (AMD EPYC).", "r²SCAN+rVV10 potentials and edges of a bulk crystal in our DFT code, 2 runs (3 to 8 atoms): 4 to 8 s each on 16 vCPUs (AMD EPYC, Intel Xeon).", "HSE06 band edges of a bulk crystal in our DFT code, 2 runs (3 to 8 atoms): 8 to 10 s each on 16 vCPUs (AMD EPYC).", "r²SCAN+rVV10 relaxation of a slab in our DFT code, 3 runs (96 to 276 atoms): 76 to 2,393 s each on 16 vCPUs (AMD EPYC, Intel Xeon).", "r²SCAN+rVV10 single point of a slab in our DFT code (276 atoms): 508 s on 60 vCPUs (Intel Xeon).", "r²SCAN+rVV10 single point of a slab in our DFT code, 2 runs (96 to 180 atoms): 100 to 117 s each on 16 vCPUs (AMD EPYC)."]}